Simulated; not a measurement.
{"formula": "Y3BiO7", "space_group": "P-1", "property": "phonon spectrum", "method": {"name": "harmonic phonons by finite displacements in r²SCAN", "program": "The DFT code for the forces and phonopy 4.13 for the interpolation, with our own scripts for the force constants and sums", "known_error": "In our tests of r²SCAN on insulators without moments, the highest optical frequency at Γ, without any longitudinal shift, was typically 1.3% from the measured one (91 crystals) and the entropy at 298 K 1.2% (62), with nine in ten within about 6 and 4%, but one soft polar mode was 30% too low."}, "notes": ["The force constants are from frozen waves at 8 distinct wavevectors, on a superlattice that is at least 12 Å across.", "The LO–TO splitting is from Born charges and ε∞ found by perturbation theory with r²SCAN.", "The sums over the modes are given whether or not the crystal survives to each temperature, and leave out anharmonicity and thermal expansion.", "An instability between the calculated wavevectors could be missed, as could a weak one to a uniform strain.", "The Debye temperature is that of a Debye spectrum with the same mean frequency, and can lie far from the usual one, which rests on the sound waves.", "The dispersion's lines are in the reciprocal axes of the conventional cell, and run from Γ up to the wave that doubles the primitive cell. A point with * is interpolated, which is least sure for the lowest branches, and can make a real mode imaginary. At ζ = 0 the longitudinal modes have their shift for that direction.", "Wavevectors q are in the reciprocal axes of the conventional cell.", "The vibrations are calculated without spin–orbit coupling, which can shift them with such heavy atoms.", "The remaining notes are on the crystal's structure and ground state.", "The gap in r²SCAN is typically 20 to 30% too narrow, by our tests."], "caution": "The crystal's structure or ground state is in some doubt; see the notes after the results.", "values": {"has_imaginary_modes": false, "highest_frequency_cm-1": 686, "optical_frequencies_at_gamma_cm-1": [79, 103, 110, 111, 116, 125, 132, 139, 146, 152, 153, 160, 162, 166, 179, 187, 189, 209, 221, 224, 229, 230, 242, 248, 253, 261, 271, 272, 284, 290, 300, 306, 315, 325, 338, 341, 348, 350, 352, 361, 374, 378, 384, 385, 412, 430, 433, 443, 446, 486, 486, 517, 523, 545, 562, 568, 596, 604, 618, 628, 631, 665, 686], "frequencies_at_zone_boundary_cm-1": {"q = (1/2, 1/2, 1/2)": [43, 79, 102, 105, 105, 114, 117, 120, 124, 128, 133, 141, 146, 147, 154, 163, 169, 176, 180, 192, 193, 217, 224, 227, 231, 238, 242, 252, 268, 274, 282, 287, 295, 304, 313, 315, 324, 328, 336, 337, 339, 346, 365, 375, 386, 395, 396, 400, 417, 439, 459, 466, 497, 503, 536, 539, 543, 573, 585, 586, 590, 615, 651, 656, 671, 682], "q = (1/2, 0, 0)": [55, 71, 81, 88, 94, 108, 120, 123, 127, 128, 131, 139, 145, 148, 156, 160, 169, 181, 201, 202, 206, 210, 215, 222, 227, 239, 249, 262, 264, 270, 274, 284, 299, 309, 311, 321, 332, 337, 340, 344, 344, 354, 365, 375, 381, 393, 399, 402, 434, 442, 457, 470, 479, 510, 523, 525, 538, 572, 573, 597, 613, 619, 637, 659, 673, 681], "q = (1/2, 1/2, 0)": [57, 87, 89, 94, 111, 112, 113, 121, 125, 128, 130, 139, 148, 150, 157, 160, 164, 171, 183, 198, 212, 218, 226, 229, 232, 232, 233, 251, 259, 270, 278, 285, 290, 305, 314, 323, 324, 326, 331, 338, 345, 360, 360, 378, 388, 397, 401, 409, 419, 431, 462, 481, 502, 508, 517, 528, 543, 547, 579, 592, 602, 635, 645, 653, 674, 679], "q = (0, 1/2, 0)": [62, 73, 78, 94, 98, 109, 115, 118, 121, 127, 134, 139, 151, 154, 164, 165, 171, 179, 180, 200, 206, 210, 220, 220, 234, 236, 243, 258, 265, 270, 283, 289, 296, 299, 311, 318, 320, 323, 341, 342, 349, 361, 365, 372, 384, 406, 421, 424, 429, 432, 446, 453, 506, 514, 529, 536, 537, 545, 588, 593, 621, 625, 633, 660, 661, 686], "q = (0, 0, 1/2)": [64, 74, 76, 76, 100, 103, 116, 119, 128, 132, 136, 138, 140, 142, 157, 168, 174, 181, 185, 193, 204, 211, 215, 216, 234, 237, 252, 253, 266, 275, 283, 287, 298, 308, 308, 328, 328, 341, 343, 349, 358, 367, 376, 379, 384, 390, 403, 413, 432, 436, 447, 462, 484, 505, 532, 535, 547, 572, 596, 596, 602, 629, 633, 633, 675, 683], "q = (0, 1/2, 1/2)": [75, 84, 94, 95, 99, 100, 113, 116, 121, 131, 137, 139, 141, 154, 154, 163, 173, 176, 186, 191, 204, 209, 218, 219, 232, 233, 252, 254, 259, 273, 287, 294, 298, 298, 304, 317, 321, 326, 334, 345, 356, 360, 364, 377, 391, 392, 412, 414, 433, 440, 441, 464, 501, 508, 518, 531, 547, 568, 582, 588, 607, 631, 641, 655, 668, 683], "q = (1/2, 0, 1/2)": [86, 88, 93, 99, 100, 107, 108, 109, 117, 121, 133, 144, 144, 150, 155, 168, 179, 188, 190, 198, 200, 201, 213, 220, 239, 241, 254, 255, 273, 276, 280, 287, 295, 299, 307, 322, 327, 332, 337, 339, 356, 362, 365, 373, 381, 393, 399, 405, 411, 440, 450, 469, 485, 510, 536, 536, 553, 562, 585, 591, 608, 611, 634, 649, 672, 686]}, "dispersion_cm-1": {"(ζ, 0, 0)": {"ζ = 0": [0, 0, 0, 80, 104, 110, 112, 116, 125, 132, 139, 146, 152, 154, 160, 162, 166, 181, 187, 193, 209, 222, 224, 230, 237, 248, 251, 255, 261, 271, 278, 288, 290, 300, 313, 325, 329, 338, 344, 348, 351, 353, 361, 374, 383, 385, 412, 418, 433, 443, 446, 486, 486, 496, 521, 523, 560, 562, 580, 596, 605, 628, 629, 663, 665, 686], "ζ = 1/4*": [40, 45, 74, 81, 97, 109, 114, 119, 123, 129, 137, 139, 144, 153, 155, 162, 172, 181, 195, 198, 210, 215, 220, 227, 234, 240, 253, 259, 262, 269, 276, 284, 299, 300, 316, 319, 334, 336, 340, 345, 348, 353, 366, 378, 378, 385, 406, 414, 433, 444, 449, 475, 484, 504, 522, 525, 549, 566, 576, 596, 612, 623, 633, 660, 669, 684], "ζ = 1/2": [55, 71, 81, 88, 94, 108, 120, 123, 127, 128, 131, 139, 145, 148, 156, 160, 169, 181, 201, 202, 206, 210, 215, 222, 227, 239, 249, 262, 264, 270, 274, 284, 299, 309, 311, 321, 332, 337, 340, 344, 344, 354, 365, 375, 381, 393, 399, 402, 434, 442, 457, 470, 479, 510, 523, 525, 538, 572, 573, 597, 613, 619, 637, 659, 673, 681]}, "(0, ζ, 0)": {"ζ = 0": [0, 0, 0, 79, 104, 110, 112, 116, 125, 136, 141, 146, 152, 156, 160, 164, 166, 180, 187, 189, 209, 224, 225, 230, 234, 248, 252, 259, 261, 271, 272, 286, 290, 300, 306, 324, 325, 338, 347, 348, 352, 361, 366, 374, 381, 385, 412, 417, 430, 433, 443, 484, 486, 517, 523, 535, 547, 562, 576, 596, 618, 626, 628, 656, 665, 686], "ζ = 1/4*": [43, 46, 75, 80, 100, 107, 110, 118, 127, 130, 135, 140, 145, 161, 163, 167, 168, 179, 187, 191, 204, 218, 221, 229, 234, 243, 248, 257, 261, 270, 278, 287, 290, 303, 308, 319, 328, 335, 336, 345, 349, 359, 365, 377, 384, 394, 416, 424, 429, 434, 440, 468, 495, 515, 531, 535, 541, 552, 583, 594, 620, 625, 631, 656, 664, 686], "ζ = 1/2": [62, 73, 78, 94, 98, 109, 115, 118, 121, 127, 134, 139, 151, 154, 164, 165, 171, 179, 180, 200, 206, 210, 220, 220, 234, 236, 243, 258, 265, 270, 283, 289, 296, 299, 311, 318, 320, 323, 341, 342, 349, 361, 365, 372, 384, 406, 421, 424, 429, 432, 446, 453, 506, 514, 529, 536, 537, 545, 588, 593, 621, 625, 633, 660, 661, 686]}, "(0, 0, ζ)": {"ζ = 0": [0, 0, 0, 87, 103, 110, 111, 116, 125, 134, 140, 146, 152, 154, 160, 165, 166, 179, 187, 192, 209, 221, 224, 230, 230, 245, 248, 257, 261, 271, 274, 285, 290, 306, 315, 325, 335, 338, 348, 350, 352, 361, 374, 377, 384, 385, 412, 430, 433, 435, 443, 461, 486, 502, 523, 543, 552, 562, 586, 596, 604, 623, 628, 658, 665, 686], "ζ = 1/4*": [35, 41, 68, 91, 97, 106, 109, 116, 124, 132, 135, 141, 145, 154, 162, 165, 168, 178, 194, 196, 203, 212, 219, 222, 234, 244, 249, 254, 262, 273, 278, 288, 294, 306, 312, 326, 335, 338, 342, 351, 355, 362, 374, 381, 382, 387, 411, 417, 431, 439, 446, 461, 485, 503, 526, 540, 549, 568, 589, 598, 603, 622, 630, 647, 671, 685], "ζ = 1/2": [64, 74, 76, 76, 100, 103, 116, 119, 128, 132, 136, 138, 140, 142, 157, 168, 174, 181, 185, 193, 204, 211, 215, 216, 234, 237, 252, 253, 266, 275, 283, 287, 298, 308, 308, 328, 328, 341, 343, 349, 358, 367, 376, 379, 384, 390, 403, 413, 432, 436, 447, 462, 484, 505, 532, 535, 547, 572, 596, 596, 602, 629, 633, 633, 675, 683]}}, "density_of_states": {"bin_width_cm-1": 40, "percent_of_modes": [0, 3, 9, 11, 8, 8, 8, 7, 9, 7, 6, 3, 3, 5, 4, 4, 4, 1]}, "mean_frequency_cm-1": 321, "mean_frequency_by_element_cm-1": {"Y": 183, "Bi": 164, "O": 402}, "debye_temperature_of_the_mean_frequency_K": 615, "widest_gap_cm-1": 0, "zero_point_energy_meV_per_atom": 59.7, "vibrational_free_energy_meV_per_atom": {"50 K": 59, "100 K": 58, "200 K": 48, "298 K": 30, "600 K": -62, "1000 K": -241}, "vibrational_entropy_J_per_K_mol_atoms": {"50 K": 1.3, "100 K": 5.2, "200 K": 13.8, "298 K": 21.1, "600 K": 36.5, "1000 K": 48.7}, "isochoric_heat_capacity_J_per_K_mol_atoms": {"50 K": 3.1, "100 K": 8.6, "200 K": 16.3, "298 K": 20.0, "600 K": 23.5, "1000 K": 24.4}, "isochoric_specific_heat_at_298_K_J_per_g_K": 0.374, "mean_on_site_force_constant_N_per_m": {"Y": 214, "Bi": 490, "O": 175}, "rms_displacement_along_one_axis_at_298_K_Å": {"Y": 0.068, "Bi": 0.056, "O": 0.084}, "rms_displacement_along_one_axis_at_0_K_Å": {"Y": 0.036, "Bi": 0.026, "O": 0.057}, "rms_displacement_by_axis_at_298_K_Å": {"Y": {"a": 0.065, "b": 0.066, "c": 0.073}, "Bi": {"a": 0.052, "b": 0.057, "c": 0.056}, "O": {"a": 0.08, "b": 0.083, "c": 0.087}}}, "structure": {"cell": {"a": 6.497, "b": 6.488, "c": 7.643, "alpha": 73.1, "beta": 89.69, "gamma": 81.3}, "sites": [["Y", "2i", 0.2651, 0.4768, 0.3869], ["Y", "2i", 0.271, 0.4629, 0.8827], ["Y", "2i", 0.462, 0.9944, 0.2516], ["Bi", "1a", 0, 0, 0], ["Bi", "1b", 0, 0, 0.5], ["O", "2i", 0.0672, 0.6517, 0.6206], ["O", "2i", 0.0741, 0.6708, 0.0366], ["O", "2i", 0.1209, 0.9013, 0.2754], ["O", "2i", 0.2964, 0.0712, 0.5145], ["O", "2i", 0.2996, 0.0759, 0.9517], ["O", "2i", 0.4436, 0.3515, 0.1671], ["O", "2i", 0.4545, 0.3624, 0.6555]], "relaxed_in": "r²SCAN", "starting_structure": "a guess, made by putting other elements into another crystal's structure, and relaxing or resizing it with learned potentials"}, "ground_state": {"method": "r²SCAN", "program": "dft", "energy_above_hull_meV_per_atom": 0, "magnetic_order": "none"}, "notes_on_the_results": {"notes": ["The optical frequencies at Γ are without the shift of the longitudinal modes, which takes none above the highest.", "The zone's boundary is listed only where a wave doubles the cell. The softest mode there has 51% of its kinetic energy on Y, 37% on O and 13% on Bi. O moves furthest.", "The spectrum has no gap wider than 6 cm⁻¹.", "The remaining notes are on the crystal's structure and ground state.", "Learned potentials relaxed some other structures of this formula and put them higher, and DFT didn't calculate them, so one may still be lower."]}, "run_times": {"this_property": ["r²SCAN single point, 313 runs: from 10 s (22 atoms, 96 k-points) to 1.7 min (44 atoms, 48 k-points) on 16 vCPUs, summing to 3.8 h.", "r²SCAN DFPT permittivity and Born charges with their ground state (22 atoms, 60 k-points, further k-points of its own for the field's response): 56 s on 16 vCPUs (AMD EPYC).", "phonopy, phonon spectrum and thermal properties from given force constants (22 atoms): 11 s on 4 vCPUs (AMD EPYC).", "phonopy, phonon density of states from given force constants (22 atoms): 5 s on 4 vCPUs (AMD EPYC).", "phonopy, phonon dispersion from given force constants (22 atoms): 2 s on 4 vCPUs (AMD EPYC).", "Together these used 60 vCPU-hours."]}}